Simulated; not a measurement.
{"series": "N replaced by 3 Br (1/3 for each (1×1) cell), on bare (10-10) faces of the class: nitride", "what_changes": "the material, and with it the slab's cell and thickness", "about": "These values are gathered from the members' own records, and the series may have further members that aren't given here. A pair of members is compared in the methods that have both. The methods disagree on it if two put it in opposite orders, each by more than any stated margin, and it's otherwise too close to tell if one is within that margin. Signs are counted likewise. A percentage is null where the mean size is within the margin. Agreement between methods doesn't show that they're right.", "quantities": [{"quantity": "the mean energy of N(surface) + 3 HBr(g) → 3 Br(surface) + NH₃(g), in eV", "methods_and_checks": ["r²SCAN+rVV10, on the lowest structures that a search on learned potentials and DFT's relaxations found. A mean or a change counts from the starting surface. RPBE, rev-vdW-DF2 and HSE06 are single points on the r²SCAN+rVV10 structures and lattice, and of those only rev-vdW-DF2 has dispersion. The cell keeps the untreated lattice, so a modified layer can be strained. Energies have no zero-point, thermal or spin–orbit terms, and none is a barrier. These values haven't been checked against measurements."], "members": [{"member": "bare AlN(10-10), at 2.2 per nm²", "note": "Back bonds broken in the cell, besides those of the atoms that were exchanged: 0. Added atoms that lie beneath a neighbour: 0. Atoms other than H, N, O, S and halogens that lie over 1.2 Å from the starting places that they best match: 1 Al (up to 1.2 Å). New bonds among the surface's own atoms: 2 Al–N.", "r²SCAN+rVV10": -4.93, "RPBE": -3.57, "rev-vdW-DF2": -4.49, "HSE06": -4.36}, {"member": "bare GaN(10-10), at 2.0 per nm²", "note": "Back bonds broken in the cell, besides those of the atoms that were exchanged: 0. Added atoms that lie beneath a neighbour: 0. Atoms other than H, N, O, S and halogens that lie over 1.2 Å from the starting places that they best match: 2 Ga (up to 1.3 Å). New bonds among the surface's own atoms: 2 Ga–N.", "r²SCAN+rVV10": -4.56, "RPBE": -3.17, "rev-vdW-DF2": -4.12, "HSE06": -3.95}], "agreement": {"margin": 0.03, "all methods": {"on_each_member's_sign": {"agree": 2, "disagree": 0}, "on_each_pair's_order": {"agree": 1, "disagree": 0}}, "RPBE against r²SCAN+rVV10": {"on_each_member's_sign": {"agree": 2, "disagree": 0}, "on_each_pair's_order": {"agree": 1, "disagree": 0}, "mean_difference": 1.37, "mean_absolute_difference_as_percent_of_the_mean_size": 29.0, "mean_absolute_difference_in_changes_between_members_as_percent_of_their_mean_size": 8.1}, "rev-vdW-DF2 against r²SCAN+rVV10": {"on_each_member's_sign": {"agree": 2, "disagree": 0}, "on_each_pair's_order": {"agree": 1, "disagree": 0}, "mean_difference": 0.44, "mean_absolute_difference_as_percent_of_the_mean_size": 9.3, "mean_absolute_difference_in_changes_between_members_as_percent_of_their_mean_size": 0.0}, "HSE06 against r²SCAN+rVV10": {"on_each_member's_sign": {"agree": 2, "disagree": 0}, "on_each_pair's_order": {"agree": 1, "disagree": 0}, "mean_difference": 0.59, "mean_absolute_difference_as_percent_of_the_mean_size": 12.4, "mean_absolute_difference_in_changes_between_members_as_percent_of_their_mean_size": 10.8}}}, {"quantity": "the rise of the vacuum level over the slab's inside, in eV", "methods_and_checks": ["r²SCAN+rVV10, on the lowest structures that a search on learned potentials and DFT's relaxations found. A mean or a change counts from the starting surface. RPBE, rev-vdW-DF2 and HSE06 are single points on the r²SCAN+rVV10 structures and lattice, and of those only rev-vdW-DF2 has dispersion. The cell keeps the untreated lattice, so a modified layer can be strained. Energies have no zero-point, thermal or spin–orbit terms, and none is a barrier. These values haven't been checked against measurements. A rebuilt layer's shift of levels depends on the structure that its search ended in, which all the methods share. In 76 such layers a second search moved it by a mean 22% (0.24 eV) in r²SCAN+rVV10, and by up to 2 eV, with a change of sign. It moved 78 plain overlayers' shifts by a mean 4%, and seven of those by 0.05 to 0.5 eV."], "members": [{"member": "bare AlN(10-10), at 2.2 per nm²", "r²SCAN+rVV10": 1.4, "RPBE": 1.35, "rev-vdW-DF2": 1.25, "HSE06": 1.51}, {"member": "bare GaN(10-10), at 2.0 per nm²", "r²SCAN+rVV10": 1.21, "RPBE": 1.22, "rev-vdW-DF2": 1.07, "HSE06": 1.37}], "agreement": {"margin": 0.03, "all methods": {"on_each_member's_sign": {"agree": 2, "disagree": 0}, "on_each_pair's_order": {"agree": 1, "disagree": 0}}, "RPBE against r²SCAN+rVV10": {"on_each_member's_sign": {"agree": 2, "disagree": 0}, "on_each_pair's_order": {"agree": 1, "disagree": 0}, "mean_difference": -0.02, "mean_absolute_difference_as_percent_of_the_mean_size": 2.3, "mean_absolute_difference_in_changes_between_members_as_percent_of_their_mean_size": 31.6}, "rev-vdW-DF2 against r²SCAN+rVV10": {"on_each_member's_sign": {"agree": 2, "disagree": 0}, "on_each_pair's_order": {"agree": 1, "disagree": 0}, "mean_difference": -0.145, "mean_absolute_difference_as_percent_of_the_mean_size": 11.1, "mean_absolute_difference_in_changes_between_members_as_percent_of_their_mean_size": 5.3}, "HSE06 against r²SCAN+rVV10": {"on_each_member's_sign": {"agree": 2, "disagree": 0}, "on_each_pair's_order": {"agree": 1, "disagree": 0}, "mean_difference": 0.135, "mean_absolute_difference_as_percent_of_the_mean_size": 10.3, "mean_absolute_difference_in_changes_between_members_as_percent_of_their_mean_size": 26.3}}}]}